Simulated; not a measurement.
{"material": "P6₃/mmc MoSe₂(0001) on P2₁/c Ba₃As₁₄(011)", "family": "junctions of semiconductors and insulators", "design": {"substrate": "Ba3As14", "film": "MoSe2", "fit": 1}, "method": "One abrupt interface between two stoichiometric slabs in vacuum, at 0 K, with the film strained to the substrate. Indices are on the axes of each space group's standard setting. Each crystal was relaxed beforehand in r²SCAN+rVV10 in VASP. The learned potential PET-MAD ranked its faces and endings, and with D3 chose the arrangement, and but for magnetic metals and some other magnets set the film's thinning and inner displacements and each slab's far face, which DFT holds as they are. r²SCAN+rVV10 in our DFT code (PAW, 480 eV, dipole correction) relaxed up to 6 Å on each side of the interface, and the same atoms of each slab alone, for up to three pairs of endings. The values are those of the pair with the highest work of separation less the cost of its two cuts, which is the potential's less what the bare slabs gain in DFT. Band edges are those of the unstrained bulk crystals in HSE06, plus any spin–orbit shift from r²SCAN in VASP, lined up by the atoms' potentials in each slab's middle, and followed to the interface along any field there.", "check_against_measurements": {"summary": "The valence offsets were compared with published measurements on 103 pairs, whatever face was measured, and the conduction offsets on 40, many of them derived from measured gaps. They were 0.91 and 0.93 eV off (root mean square). Half of the valence offsets were within 0.38 eV, but 19 missed by over 1 eV, and the worst by 3.9 eV. Sorted afterwards, those with a face that is said to be made neutral by a partly filled plane, or with a warning of a field, did no better than predicting no change, and those with a gap of over 6 eV were about 1.2 eV off. The work and the dipole are unchecked. About a fifth of the library was added after this comparison: most of its magnets, ordered alloys and semimetals, every crystal of over 24 atoms, and those with Pr, Nd or a noble gas.", "properties": {"valence offset": {"bar": "missed, with a mean error in a change of 0.92 eV, against a bar of 0.35 and 1.76 for predicting no change", "least_change_taken_as_resolved": "0.95 eV"}, "conduction offset": {"bar": "missed, with a mean error in a change of 0.70 eV, against a bar of 0.35 and 1.42 for predicting no change", "least_change_taken_as_resolved": "0.95 eV"}}}, "warnings": ["Only those faces of Ba₃As₁₄ that have small cells were tried, so it may have one of lower energy.", "Nothing tests how far the two crystals would react in time, or whether this interface could be grown. Other faces, endings or oxygen contents can give very different values."], "caution": "Some of these results are doubtful; see the notes after them.", "substrate": {"formula": "Ba3As14", "space_group": "P2_1/c", "lattice_lengths_A": [6.878, 13.681, 12.175], "face": "(011)", "cells_in_the_ending": 1, "outer_planes_before_relaxing": "As, BaAs at 1.3 Å, As at 1.7 Å, As at 2.1 Å (the cut goes through a plane of As₃, and leaves it partly filled, with As)", "on_the_relaxed_bare_face": "each element's outermost atom lies at a depth of 0.0 Å for As and 1.7 Å for Ba", "hse06_gap_eV": 1.76, "r2scan_rvv10_gap_without_spin_orbit_coupling_eV": 1.4, "spin_orbit_coupling_included": true, "bare_ionisation_energy_eV": 5.03, "bare_electron_affinity_eV": 3.27}, "film": {"formula": "MoSe2", "space_group": "P6_3/mmc", "lattice_lengths_A": [3.31, 3.31, 13.126], "face": "(0001)", "cells_in_the_ending": 1, "outer_planes_before_relaxing": "Se, Mo at 1.7 Å", "on_the_relaxed_bare_face": "each element's outermost atom lies at a depth of 0.0 Å for Se and 1.6 Å for Mo", "note": "The lattice lengths are the unstrained crystal's, and the bare levels the strained film's.", "hse06_gap_eV": 1.4, "r2scan_rvv10_gap_without_spin_orbit_coupling_eV": 1.0, "spin_orbit_coupling_included": true, "bare_ionisation_energy_eV": 5.45, "bare_electron_affinity_eV": 4.05}, "fit": "12 cells of MoSe₂(0001) on 1 of Ba₃As₁₄(011), with [11-20] along [100], in 116.8 Å² and 246 atoms; the film is strained by +3.9% and −1.2% in the plane and −0.4% along its normal", "values": {"valence_offset_eV": -0.07, "conduction_offset_eV": -0.43, "work_of_separation_J_per_m2": 0.15, "shortest_distance_across_A": 2.99, "interface_dipole_eV": 0.34, "alignment": "between types I and II, as the two valence edges are nearly level"}, "standard_errors": {}, "definitions": {"valence_offset_eV": "The film's valence edge less the substrate's.", "conduction_offset_eV": "The film's conduction edge less the substrate's.", "work_of_separation_J_per_m2": "The energy to part the interface into two relaxed slabs, with the film still strained.", "shortest_distance_across_A": "The shortest distance between an atom of the substrate and one of the film.", "interface_dipole_eV": "How far joining raises the film's levels against the substrate's, from where a common vacuum level puts them."}, "search": ["the learned potential PET-MAD, with D3's dispersion, relaxed 32 placings, and has a work of separation of 0.20 J/m² for this one", "Ba₃As₁₄ ends, before relaxing and in one cell of its face, in As, BaAs at 1.3 Å, As at 1.7 Å, As at 2.1 Å (the cut goes through a plane of As₃, and leaves it partly filled, with As)", "MoSe₂ ends, before relaxing and in one cell of its face, in Se, Mo at 1.7 Å"], "other_endings": [], "bonding": "shortest distance across 2.99 Å (Se–As, the film's atom first); contacts within 1.17 times their covalent radii and 0.7 Å of both atoms' shortest: Se–Ba 1.7 per nm² at 3.64–3.86 Å", "structure": {"cell_A": [[6.878, 0.0, 0.0], [-0.032, 16.986, 0.0], [0.0, 0.0, 64.8]], "symbols": "As As Ba As As As As As As Ba As As As As As As Ba Ba As As As As As As Ba As As As As As As As Ba As As Ba As As As As As As As Ba As As As As As As Ba Ba As As As As As As Ba As As As As As As As Ba As As Ba As As As As As As As Ba As As As As As As Ba Ba As As As As As As Ba As As As As As As Ba As As Se Mo Se Se Mo Se Se Mo Se Se Mo Se Se Mo Se Se Mo Se Se Mo Se Se Mo Se Se Mo Se Se Mo Se Se Mo Se Se Mo Se Se Mo Se Se Mo Se Se Mo Se Se Mo Se Se Mo Se Se Mo Se Se Mo Se Se Mo Se Se Mo Se Se Mo Se Se Mo Se Se Mo Se Se Mo Se Se Mo Se Se Mo Se Se Mo Se Se Mo Se Se Mo Se Se Mo Se Se Mo Se Se Mo Se Se Mo Se Se Mo Se Se Mo Se Se Mo Se Se Mo Se Se Mo Se Se Mo Se Se Mo Se Se Mo Se Se Mo Se Se Mo Se Se Mo Se Se Mo Se Se Mo Se Se Mo Se", "substrate_atoms": 102, "positions_from_the_learned_potential_A": [[0.94, 2.5, 6.77], [6.22, 3.96, 7.67], [5.63, 0.56, 8.46], [2.52, 2.47, 8.59], [2.82, 4.84, 9.08], [4.04, 14.01, 9.37], [0.55, 5.48, 9.2], [6.31, 14.52, 9.88], [2.71, 15.9, 10.28], [4.67, 7.22, 10.53], [1.05, 1.83, 10.45], [6.26, 3.52, 10.2], [2.14, 9.66, 10.72], [4.32, 0.29, 11.44], [2.91, 13.7, 11.53], [5.96, 15.64, 12.04], [0.04, 12.0, 12.05], [3.44, 3.44, 12.12], [0.78, 8.17, 12.09], [3.75, 10.27, 12.37], [2.49, 6.64, 12.86], [4.5, 14.1, 13.25], [0.34, 3.55, 13.71], [5.64, 5.34, 13.77], [2.04, 16.48, 13.8], [4.06, 8.2, 13.82], [0.4, 9.34, 14.19], [6.09, 1.53, 14.56], [2.63, 10.1, 14.62], [0.81, 13.6, 14.91], [3.85, 2.16, 15.16], [4.25, 4.53, 15.6], [1.29, 6.47, 15.87], [6.15, 15.04, 16.06], [0.64, 2.86, 16.13], [5.49, 11.43, 16.33], [2.54, 13.37, 16.59], [2.93, 15.74, 17.04], [5.97, 4.3, 17.29], [4.15, 7.8, 17.58], [0.69, 16.37, 17.64], [6.39, 8.56, 18.01], [2.72, 9.7, 18.38], [4.74, 1.42, 18.4], [1.14, 12.56, 18.43], [6.44, 14.35, 18.49], [2.22, 3.76, 18.85], [4.27, 11.23, 19.42], [3.02, 7.59, 19.76], [5.99, 9.69, 20.14], [6.85, 5.97, 20.15], [3.39, 14.46, 20.15], [0.82, 2.24, 20.17], [3.8, 4.34, 20.54], [2.55, 0.7, 20.89], [4.59, 8.18, 21.46], [0.34, 14.57, 21.82], [5.64, 16.36, 21.88], [2.07, 10.52, 21.91], [4.09, 2.24, 21.93], [0.43, 3.37, 22.3], [6.09, 12.55, 22.67], [2.67, 4.13, 22.73], [0.84, 7.63, 23.02], [3.85, 13.18, 23.27], [4.25, 15.55, 23.71], [1.32, 0.5, 23.98], [6.18, 9.08, 24.17], [0.64, 13.88, 24.24], [5.53, 5.47, 24.44], [2.57, 7.4, 24.7], [2.96, 9.77, 25.15], [5.97, 15.32, 25.4], [4.18, 1.83, 25.69], [0.73, 10.41, 25.74], [6.42, 2.59, 26.12], [2.75, 3.73, 26.49], [4.74, 12.44, 26.51], [1.17, 6.59, 26.54], [6.47, 8.38, 26.59], [2.29, 14.8, 27.04], [4.33, 5.29, 27.45], [3.09, 1.65, 27.94], [6.03, 3.76, 28.22], [6.79, 16.92, 28.25], [3.34, 8.46, 28.14], [0.84, 13.32, 28.33], [3.92, 15.23, 28.72], [2.48, 11.66, 28.98], [4.7, 2.26, 29.59], [0.43, 8.08, 29.77], [5.85, 10.05, 29.83], [2.15, 4.62, 29.73], [4.16, 13.06, 29.99], [0.55, 14.51, 30.47], [6.28, 6.4, 31.24], [2.85, 15.05, 30.92], [3.94, 6.87, 31.47], [3.96, 9.25, 31.36], [1.85, 12.02, 32.22], [0.72, 8.17, 32.27], [6.01, 10.07, 32.34], [2.53, 11.85, 58.03], [0.81, 10.93, 56.39], [2.53, 11.85, 54.76], [0.8, 10.93, 51.47], [2.52, 11.85, 49.82], [0.8, 10.93, 48.18], [2.55, 11.86, 44.93], [0.83, 10.93, 43.28], [2.55, 11.86, 41.64], [0.81, 10.94, 38.38], [2.54, 11.86, 36.75], [0.82, 10.9, 35.15], [0.81, 9.02, 58.03], [5.97, 8.1, 56.39], [0.82, 9.02, 54.76], [5.97, 8.1, 51.47], [0.81, 9.02, 49.82], [5.97, 8.1, 48.18], [0.83, 9.03, 44.93], [5.99, 8.1, 43.28], [0.83, 9.03, 41.64], [5.98, 8.08, 38.4], [0.83, 9.0, 36.78], [5.98, 8.09, 35.14], [5.97, 11.85, 58.03], [4.25, 10.93, 56.39], [5.97, 11.85, 54.76], [4.24, 10.93, 51.47], [5.96, 11.85, 49.82], [4.24, 10.93, 48.18], [5.98, 11.86, 44.93], [4.27, 10.93, 43.28], [5.98, 11.86, 41.64], [4.26, 10.95, 38.39], [5.97, 11.87, 36.73], [4.24, 10.92, 35.11], [4.25, 9.02, 58.03], [2.54, 8.1, 56.39], [4.25, 9.02, 54.76], [2.53, 8.1, 51.47], [4.25, 9.02, 49.82], [2.53, 8.1, 48.18], [4.27, 9.03, 44.93], [2.55, 8.1, 43.28], [4.27, 9.03, 41.64], [2.55, 8.08, 38.41], [4.26, 9.03, 36.77], [2.56, 8.1, 35.14], [2.54, 6.19, 58.03], [0.82, 5.27, 56.39], [2.54, 6.19, 54.76], [0.81, 5.27, 51.47], [2.53, 6.19, 49.82], [0.81, 5.27, 48.18], [2.56, 6.2, 44.93], [0.84, 5.27, 43.28], [2.56, 6.2, 41.64], [0.84, 5.24, 38.37], [2.56, 6.18, 36.75], [0.84, 5.28, 35.09], [0.82, 3.36, 58.03], [5.98, 2.44, 56.39], [0.83, 3.36, 54.76], [5.98, 2.43, 51.47], [0.82, 3.36, 49.82], [5.98, 2.43, 48.18], [0.84, 3.37, 44.93], [6.0, 2.44, 43.28], [0.84, 3.37, 41.64], [6.0, 2.42, 38.33], [0.84, 3.36, 36.7], [6.0, 2.45, 35.05], [5.98, 6.19, 58.03], [4.26, 5.27, 56.39], [5.98, 6.19, 54.76], [4.25, 5.27, 51.47], [5.97, 6.19, 49.82], [4.25, 5.27, 48.18], [6.0, 6.2, 44.93], [4.28, 5.27, 43.28], [6.0, 6.2, 41.64], [4.27, 5.24, 38.38], [5.99, 6.18, 36.75], [4.28, 5.27, 35.09], [4.26, 3.36, 58.03], [2.55, 2.44, 56.39], [4.27, 3.36, 54.76], [2.54, 2.43, 51.47], [4.26, 3.36, 49.82], [2.54, 2.43, 48.18], [4.28, 3.37, 44.93], [2.56, 2.44, 43.28], [4.28, 3.37, 41.64], [2.56, 2.42, 38.33], [4.28, 3.36, 36.71], [2.56, 2.45, 35.05], [2.55, 0.53, 58.03], [0.8, 16.59, 56.39], [2.55, 0.53, 54.76], [0.79, 16.59, 51.47], [2.54, 0.53, 49.82], [0.79, 16.59, 48.18], [2.57, 0.54, 44.93], [0.82, 16.6, 43.28], [2.57, 0.54, 41.64], [0.81, 16.6, 38.32], [2.56, 0.53, 36.68], [0.81, 16.59, 35.04], [0.8, 14.68, 58.03], [5.96, 13.76, 56.39], [0.8, 14.68, 54.76], [5.96, 13.76, 51.47], [0.8, 14.68, 49.82], [5.96, 13.76, 48.18], [0.82, 14.69, 44.93], [5.98, 13.77, 43.28], [0.82, 14.69, 41.64], [5.97, 13.79, 38.34], [0.81, 14.69, 36.69], [5.98, 13.75, 35.05], [5.99, 0.53, 58.03], [4.24, 16.59, 56.39], [5.99, 0.53, 54.76], [4.23, 16.59, 51.47], [5.98, 0.53, 49.82], [4.23, 16.59, 48.18], [6.01, 0.54, 44.93], [4.26, 16.6, 43.28], [6.01, 0.54, 41.64], [4.25, 16.6, 38.32], [6.0, 0.53, 36.68], [4.26, 16.6, 35.04], [4.24, 14.68, 58.03], [2.52, 13.76, 56.39], [4.24, 14.68, 54.76], [2.52, 13.76, 51.47], [4.23, 14.68, 49.82], [2.52, 13.76, 48.18], [4.26, 14.69, 44.93], [2.54, 13.77, 43.28], [4.26, 14.69, 41.64], [2.54, 13.79, 38.34], [4.27, 14.69, 36.69], [2.54, 13.76, 35.08]], "relaxed_positions_A": [[0.94, 2.5, 6.77], [6.22, 3.96, 7.67], [5.63, 0.56, 8.46], [2.52, 2.47, 8.59], [2.82, 4.84, 9.08], [4.04, 14.01, 9.37], [0.55, 5.48, 9.2], [6.31, 14.52, 9.88], [2.71, 15.9, 10.28], [4.67, 7.22, 10.53], [1.05, 1.83, 10.45], [6.26, 3.52, 10.2], [2.14, 9.66, 10.72], [4.32, 0.29, 11.44], [2.91, 13.7, 11.53], [5.96, 15.64, 12.04], [0.04, 12.0, 12.05], [3.44, 3.44, 12.12], [0.78, 8.17, 12.09], [3.75, 10.27, 12.37], [2.49, 6.64, 12.86], [4.5, 14.1, 13.25], [0.34, 3.55, 13.71], [5.64, 5.34, 13.77], [2.04, 16.48, 13.8], [4.06, 8.2, 13.82], [0.4, 9.34, 14.19], [6.09, 1.53, 14.56], [2.63, 10.1, 14.62], [0.81, 13.6, 14.91], [3.85, 2.16, 15.16], [4.25, 4.53, 15.6], [1.29, 6.47, 15.87], [6.15, 15.04, 16.06], [0.64, 2.86, 16.13], [5.49, 11.43, 16.33], [2.54, 13.37, 16.59], [2.93, 15.74, 17.04], [5.97, 4.3, 17.29], [4.15, 7.8, 17.58], [0.69, 16.37, 17.64], [6.39, 8.56, 18.01], [2.72, 9.7, 18.38], [4.74, 1.42, 18.4], [1.14, 12.56, 18.43], [6.44, 14.35, 18.49], [2.22, 3.76, 18.85], [4.27, 11.23, 19.42], [3.02, 7.59, 19.76], [5.99, 9.69, 20.14], [6.85, 5.97, 20.15], [3.39, 14.46, 20.15], [0.82, 2.24, 20.17], [3.8, 4.34, 20.54], [2.55, 0.7, 20.89], [4.59, 8.18, 21.46], [0.34, 14.57, 21.82], [5.64, 16.36, 21.88], [2.07, 10.52, 21.91], [4.09, 2.24, 21.93], [0.43, 3.37, 22.3], [6.09, 12.55, 22.67], [2.67, 4.13, 22.73], [0.84, 7.63, 23.02], [3.85, 13.18, 23.27], [4.25, 15.55, 23.71], [1.32, 0.5, 23.98], [6.18, 9.08, 24.17], [0.64, 13.88, 24.24], [5.53, 5.47, 24.44], [2.57, 7.4, 24.7], [2.96, 9.77, 25.15], [5.97, 15.32, 25.4], [4.18, 1.83, 25.69], [0.73, 10.41, 25.74], [6.42, 2.59, 26.12], [2.75, 3.73, 26.49], [4.74, 12.44, 26.51], [1.17, 6.59, 26.54], [6.47, 8.38, 26.59], [2.23, 14.89, 26.98], [4.3, 5.33, 27.43], [3.1, 1.7, 27.96], [6.03, 3.82, 28.19], [6.74, 16.98, 28.25], [3.4, 8.55, 28.18], [0.78, 13.39, 28.25], [3.78, 15.4, 28.72], [2.48, 11.8, 28.91], [4.7, 2.37, 29.6], [0.42, 8.66, 29.79], [5.7, 10.43, 29.62], [2.12, 4.82, 29.78], [4.05, 13.26, 30.01], [0.39, 14.54, 30.37], [6.22, 6.72, 30.89], [2.63, 15.18, 30.89], [3.94, 7.26, 31.31], [4.17, 9.67, 31.4], [1.4, 11.84, 31.97], [0.66, 8.33, 32.24], [5.89, 9.9, 33.02], [2.47, 11.59, 58.21], [0.75, 10.67, 56.57], [2.47, 11.59, 54.93], [0.74, 10.67, 51.65], [2.46, 11.59, 50.0], [0.74, 10.67, 48.35], [2.49, 11.6, 45.11], [0.77, 10.67, 43.46], [2.49, 11.6, 41.81], [0.75, 10.7, 38.62], [2.49, 11.63, 37.01], [0.79, 10.69, 35.37], [0.75, 8.76, 58.21], [5.91, 7.84, 56.57], [0.76, 8.76, 54.93], [5.91, 7.84, 51.65], [0.75, 8.76, 50.0], [5.91, 7.84, 48.35], [0.77, 8.77, 45.11], [5.93, 7.84, 43.46], [0.77, 8.77, 41.81], [5.93, 7.84, 38.63], [0.77, 8.77, 36.98], [5.92, 7.85, 35.35], [5.91, 11.59, 58.21], [4.19, 10.67, 56.57], [5.91, 11.59, 54.93], [4.18, 10.67, 51.65], [5.9, 11.59, 50.0], [4.18, 10.67, 48.35], [5.92, 11.6, 45.11], [4.21, 10.67, 43.46], [5.92, 11.6, 41.81], [4.22, 10.7, 38.63], [5.92, 11.63, 36.95], [4.18, 10.69, 35.34], [4.19, 8.76, 58.21], [2.48, 7.84, 56.57], [4.19, 8.76, 54.93], [2.47, 7.84, 51.65], [4.19, 8.76, 50.0], [2.47, 7.84, 48.35], [4.21, 8.77, 45.11], [2.49, 7.84, 43.46], [4.21, 8.77, 41.81], [2.49, 7.84, 38.61], [4.22, 8.79, 36.98], [2.5, 7.88, 35.33], [2.48, 5.93, 58.21], [0.76, 5.01, 56.57], [2.48, 5.93, 54.93], [0.75, 5.01, 51.65], [2.47, 5.93, 50.0], [0.75, 5.01, 48.35], [2.5, 5.94, 45.11], [0.78, 5.01, 43.46], [2.5, 5.94, 41.81], [0.79, 5.01, 38.58], [2.5, 5.96, 36.94], [0.78, 5.06, 35.29], [0.76, 3.1, 58.21], [5.93, 2.17, 56.57], [0.77, 3.1, 54.93], [5.92, 2.17, 51.65], [0.76, 3.1, 50.0], [5.92, 2.17, 48.35], [0.78, 3.11, 45.11], [5.94, 2.18, 43.46], [0.78, 3.11, 41.81], [5.94, 2.19, 38.54], [0.79, 3.13, 36.91], [5.94, 2.22, 35.26], [5.92, 5.93, 58.21], [4.2, 5.01, 56.57], [5.92, 5.93, 54.93], [4.19, 5.01, 51.65], [5.91, 5.93, 50.0], [4.19, 5.01, 48.35], [5.94, 5.94, 45.11], [4.22, 5.01, 43.46], [5.94, 5.94, 41.81], [4.21, 5.0, 38.59], [5.93, 5.94, 36.98], [4.22, 5.05, 35.29], [4.2, 3.1, 58.21], [2.49, 2.17, 56.57], [4.21, 3.1, 54.93], [2.48, 2.17, 51.65], [4.2, 3.1, 50.0], [2.48, 2.17, 48.35], [4.22, 3.11, 45.11], [2.5, 2.18, 43.46], [4.22, 3.11, 41.81], [2.5, 2.19, 38.54], [4.22, 3.13, 36.91], [2.5, 2.22, 35.25], [2.49, 0.27, 58.21], [0.74, 16.33, 56.57], [2.49, 0.27, 54.93], [0.73, 16.33, 51.65], [2.48, 0.27, 50.0], [0.73, 16.33, 48.35], [2.51, 0.28, 45.11], [0.76, 16.34, 43.46], [2.51, 0.28, 41.81], [0.76, 16.37, 38.52], [2.51, 0.3, 36.88], [0.76, 16.35, 35.24], [0.74, 14.42, 58.21], [5.9, 13.5, 56.57], [0.75, 14.42, 54.93], [5.9, 13.5, 51.65], [0.74, 14.42, 50.0], [5.9, 13.5, 48.35], [0.76, 14.43, 45.11], [5.92, 13.51, 43.46], [0.76, 14.43, 41.81], [5.92, 13.56, 38.56], [0.76, 14.46, 36.9], [5.92, 13.5, 35.27], [5.93, 0.27, 58.21], [4.18, 16.33, 56.57], [5.93, 0.27, 54.93], [4.17, 16.33, 51.65], [5.92, 0.27, 50.0], [4.17, 16.33, 48.35], [5.95, 0.28, 45.11], [4.2, 16.34, 43.46], [5.95, 0.28, 41.81], [4.2, 16.37, 38.52], [5.95, 0.3, 36.88], [4.2, 16.36, 35.24], [4.18, 14.42, 58.21], [2.46, 13.5, 56.57], [4.18, 14.42, 54.93], [2.46, 13.5, 51.65], [4.17, 14.42, 50.0], [2.46, 13.5, 48.35], [4.2, 14.43, 45.11], [2.48, 13.51, 43.46], [4.2, 14.43, 41.81], [2.48, 13.58, 38.57], [4.21, 14.46, 36.9], [2.48, 13.49, 35.29]], "largest_force_eV_per_A": 0.073}, "notes_on_the_results": {"warnings": ["Ba₃As₁₄'s bare levels, and so the dipole, are those of its partly filled plane, and may be far from a real surface's. So may the line-up, where the crystals hardly bond."]}, "run_times": ["structure search with the learned potential PET-MAD and D3 (246 atoms): 357 s on 16 vCPUs (AMD EPYC).", "r²SCAN+rVV10 potentials and edges of a bulk crystal in our DFT code, 2 runs (6 to 34 atoms): 5 to 16 s each on 16 vCPUs (AMD EPYC).", "HSE06 band edges of a bulk crystal in our DFT code (34 atoms): 66 s on 60 vCPUs (Intel Xeon).", "HSE06 band edges of a bulk crystal in our DFT code (6 atoms): 9 s on 16 vCPUs (AMD EPYC).", "r²SCAN+rVV10 relaxation of a slab in our DFT code, 4 runs (102 to 246 atoms): 176 to 3,875 s each on 16 vCPUs (Intel Xeon).", "r²SCAN+rVV10 single point of a slab in our DFT code (246 atoms): 631 s on 60 vCPUs (AMD EPYC).", "r²SCAN+rVV10 single point of a slab in our DFT code, 2 runs (102 to 144 atoms): 135 to 325 s each on 16 vCPUs (Intel Xeon)."]}